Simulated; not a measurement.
{"material": "Cmcm ZrSi(010) on C2/c SrGeO₃(11-1)", "family": "metals on semiconductors and insulators", "design": {"substrate": "SrGeO3", "film": "ZrSi", "fit": 1}, "method": "One abrupt interface between two stoichiometric slabs in vacuum, at 0 K, with the film strained to the substrate. Indices are on the axes of each space group's standard setting. Each crystal was relaxed beforehand in r²SCAN+rVV10 in VASP. The learned potential PET-MAD ranked its faces and endings, and with D3 chose the arrangement, and but for magnetic metals and some other magnets set the film's thinning and inner displacements and each slab's far face, which DFT holds as they are. r²SCAN+rVV10 in our DFT code (PAW, 480 eV, dipole correction) relaxed up to 6 Å on each side of the interface, and the same atoms of each slab alone, for up to three pairs of endings. The values are those of the pair with the highest work of separation less the cost of its two cuts, which is the potential's less what the bare slabs gain in DFT. Band edges are those of the unstrained bulk crystals in HSE06, plus any spin–orbit shift from r²SCAN in VASP, lined up by the atoms' potentials in each slab's middle, and followed to the interface along any field there.", "check_against_measurements": {"summary": "The barriers were compared with published measurements on 249 pairs, whatever face was measured and with a pair's two barriers related by its measured gap, and were 0.45 eV off for electrons and 0.53 for holes (root mean square), with the largest misses on wide gaps. Their differences between two substrates under one metal beat predicting none, though for electrons only narrowly without the gaps of over 5 eV, but those between two metals on one substrate didn't: they were 0.44 eV off against 0.38, though 70% of those measured at 0.2 eV or more had the right sign. The works were compared with those of 62 pairs, mostly from liquid drops on ceramics or glass and then raised by 28% (the median by which the solid metals' calculated surface energies exceed their liquids' measured surface tensions), and were 0.76 J/m² too high on average, most of all on nitrides, SiC and diamond, and their differences were worse than predicting none (1.04 against 0.54 J/m²). The dipole is unchecked. Where two metals' barriers were calculated to differ by 0.65 eV or more, the measured difference was typically a third of that, so a ranking of metals is the calculation's, and may not hold in real contacts. The 25 electron barriers that were calculated at 0.6 eV or less, with 1.5 eV or more for holes, were 0.5 eV too low on average. About a fifth of the library was added after this comparison: most of its magnets, ordered alloys and semimetals, every crystal of over 24 atoms, and those with Pr, Nd or a noble gas. Eleven electron barriers with those metals, seven of them Cr's, were then 0.77 eV off, or 0.43 without Cr on BN, which was 2.2 eV too low. Three more were stopped unfinished.", "properties": {"electron barrier": {"bar": "missed, with an error in a change of substrate of 0.63 eV, against a bar of 0.40 and 1.31 for predicting no change", "least_change_taken_as_resolved": "0.65 eV"}, "hole barrier": {"bar": "missed, with an error in a change of substrate of 0.80 eV, against a bar of 0.40 and 1.71 for predicting no change", "least_change_taken_as_resolved": "0.8 eV"}}, "failed": {"a barrier's change between two metals on one substrate": "an error of 0.44 eV, against a bar of 0.40 and 0.38 for predicting no change", "work of separation": "an error in a change of 1.04 J/m², against a bar of 0.45 and 0.54 for predicting no change"}}, "known_limit": "Against measurements of liquid metals on crystals with a gap, this method's works of separation did worse than predicting no change. They are those of ideal, clean faces, and can be many times the measured ones, above all on diamond, SiC and nitrides.", "warnings": ["Only those faces of SrGeO₃ that have small cells were tried, so it may have one of lower energy.", "Nothing tests how far the two crystals would react in time, or whether this interface could be grown. Other faces, endings or oxygen contents can give very different values."], "caution": "Some of these results are doubtful; see the notes after them.", "substrate": {"formula": "SrGeO3", "space_group": "C2/c", "lattice_lengths_A": [12.496, 7.228, 11.258], "face": "(11-1)", "cells_in_the_ending": 1, "outer_planes_before_relaxing": "O, GeO₂ at 1.2 Å, Sr₂ at 1.7 Å, O₂ at 2.0 Å (the cut goes through a plane of Sr₂O₂, and leaves it partly filled, with O)", "on_the_relaxed_bare_face": "each element's outermost atom lies at a depth of 0.0 Å for O, 0.9 Å for Ge and 1.6 Å for Sr", "hse06_gap_eV": 5.27, "r2scan_rvv10_gap_without_spin_orbit_coupling_eV": 4.02, "spin_orbit_coupling_included": true, "bare_ionisation_energy_eV": 8.01, "bare_electron_affinity_eV": 2.75}, "film": {"formula": "ZrSi", "space_group": "Cmcm", "lattice_lengths_A": [3.763, 9.933, 3.751], "face": "(010)", "cells_in_the_ending": 1, "outer_planes_before_relaxing": "Si, Zr at 0.7 Å, Zr at 2.7 Å", "on_the_relaxed_bare_face": "each element's outermost atom lies at a depth of 0.0 Å for Si and 0.5 Å for Zr", "note": "The lattice lengths are the unstrained crystal's, and the bare levels the strained film's.", "bare_work_function_eV": 4.5}, "fit": "6 cells of ZrSi(010) on 1 of SrGeO₃(11-1), with [001] along [1-10], in 81.6 Å² and 192 atoms; the film is strained by +0.2% and −3.8% in the plane and +0.6% along its normal", "values": {"electron_barrier_eV": 1.58, "hole_barrier_eV": 3.69, "work_of_separation_J_per_m2": 0.84, "shortest_distance_across_A": 1.68, "interface_dipole_eV": 0.17}, "standard_errors": {}, "definitions": {"electron_barrier_eV": "The substrate's conduction edge less the Fermi level.", "hole_barrier_eV": "The Fermi level less the substrate's valence edge.", "work_of_separation_J_per_m2": "The energy to part the interface into two relaxed slabs, with the film still strained.", "shortest_distance_across_A": "The shortest distance between an atom of the substrate and one of the film.", "interface_dipole_eV": "How far joining raises the film's levels against the substrate's, from where a common vacuum level puts them."}, "search": ["the learned potential PET-MAD, with D3's dispersion, relaxed 32 placings, and has a work of separation of 0.92 J/m² for this one", "SrGeO₃ ends, before relaxing and in one cell of its face, in O, GeO₂ at 1.2 Å, Sr₂ at 1.7 Å, O₂ at 2.0 Å (the cut goes through a plane of Sr₂O₂, and leaves it partly filled, with O)", "ZrSi ends, before relaxing and in one cell of its face, in Si, Zr at 0.7 Å, Zr at 2.7 Å"], "other_endings": [], "bonding": "shortest distance across 1.68 Å (Si–O, the film's atom first); contacts within 1.17 times their covalent radii and 0.7 Å of both atoms' shortest: Si–O 1.2 per nm² at 1.68 Å, Zr–O 2.4 per nm² at 2.05–2.21 Å, Zr–Ge 1.2 per nm² at 2.81 Å, Si–Sr 2.4 per nm² at 3.23–3.39 Å, Zr–Sr 1.2 per nm² at 3.87 Å", "structure": {"cell_A": [[7.218, 0.0, 0.0], [-0.072, 11.311, 0.0], [0.0, 0.0, 53.76]], "symbols": "O Ge O O Sr Sr O O O Ge Ge O O O Sr Sr O O O Ge Ge O O O Sr Sr O O O Ge Ge O O O Sr Sr O O O Ge Ge O O O Sr Sr O O O Ge Ge O O O Sr Sr O O O Ge Ge O O O Sr Sr O O O Ge Ge O O O Sr Sr O O O Ge Ge O O O Sr Sr O O O Ge Ge O O O Sr Sr O O O Ge Ge O O O Sr Sr O O O Ge Ge O O O Sr Sr O O Ge O Si Zr Zr Si Si Zr Zr Si Si Zr Zr Si Si Zr Zr Si Si Zr Zr Si Si Zr Zr Si Si Zr Zr Si Si Zr Zr Si Si Zr Zr Si Si Zr Zr Si Si Zr Zr Si Si Zr Zr Si Si Zr Zr Si Si Zr Zr Si Si Zr Zr Si Si Zr Zr Si Si Zr Zr Si Si Zr Zr Si", "substrate_atoms": 120, "positions_from_the_learned_potential_A": [[2.87, 4.91, 7.41], [3.37, 6.24, 8.31], [3.13, 7.94, 8.38], [5.18, 6.27, 8.56], [5.41, 8.78, 9.05], [1.77, 3.47, 9.0], [0.49, 9.88, 9.19], [6.9, 4.21, 9.61], [2.59, 5.78, 9.94], [6.14, 5.71, 9.93], [0.29, 11.19, 10.25], [0.8, 1.54, 10.14], [5.7, 11.29, 10.46], [6.79, 7.2, 10.51], [1.84, 8.19, 10.65], [5.54, 2.57, 10.96], [4.1, 9.14, 11.2], [5.1, 5.19, 11.32], [3.04, 3.41, 11.28], [3.32, 5.12, 11.42], [4.73, 10.61, 11.82], [1.05, 10.7, 11.81], [4.08, 0.72, 12.44], [2.97, 6.29, 12.62], [1.92, 1.75, 12.77], [5.46, 7.37, 12.85], [6.62, 2.7, 13.05], [5.78, 10.08, 13.17], [0.72, 8.38, 13.36], [0.36, 10.05, 13.35], [6.92, 3.97, 14.16], [6.56, 5.65, 14.18], [1.5, 3.94, 14.34], [0.67, 11.3, 14.49], [1.83, 6.62, 14.7], [5.44, 0.94, 14.75], [4.33, 7.64, 15.0], [3.26, 1.98, 15.14], [6.17, 3.38, 15.69], [2.55, 3.43, 15.72], [3.96, 8.88, 16.12], [4.28, 10.56, 16.15], [2.16, 8.8, 16.28], [3.19, 4.91, 16.31], [5.44, 5.83, 16.67], [1.87, 0.18, 16.67], [0.47, 6.75, 17.04], [1.5, 2.86, 17.07], [6.6, 1.1, 17.2], [6.92, 2.78, 17.22], [1.11, 8.23, 17.63], [4.7, 8.28, 17.65], [0.4, 9.68, 18.21], [6.55, 4.03, 18.35], [5.44, 10.72, 18.6], [1.83, 5.04, 18.65], [2.99, 0.36, 18.86], [2.16, 7.72, 19.01], [4.32, 6.02, 19.17], [3.96, 7.69, 19.19], [3.3, 1.64, 19.97], [2.94, 3.31, 19.98], [5.1, 1.61, 20.15], [4.27, 8.97, 20.3], [5.43, 4.29, 20.5], [1.75, 9.92, 20.56], [0.71, 5.31, 20.81], [6.78, 10.96, 20.95], [2.56, 1.05, 21.5], [6.14, 1.1, 21.52], [0.34, 6.55, 21.93], [0.66, 8.23, 21.95], [5.76, 6.47, 22.09], [6.79, 2.58, 22.11], [1.82, 3.5, 22.48], [5.39, 9.15, 22.48], [4.07, 4.42, 22.85], [5.09, 0.53, 22.87], [2.91, 10.08, 23.01], [3.3, 0.45, 23.03], [4.71, 5.9, 23.44], [1.08, 5.95, 23.46], [4.0, 7.35, 24.01], [2.93, 1.69, 24.15], [1.82, 8.39, 24.4], [5.43, 2.71, 24.46], [6.51, 9.34, 24.66], [5.76, 5.39, 24.81], [0.7, 3.68, 24.98], [0.34, 5.36, 24.99], [6.81, 10.59, 25.79], [6.52, 0.95, 25.8], [1.39, 10.56, 26.0], [0.64, 6.62, 26.13], [1.78, 1.94, 26.26], [5.32, 7.56, 26.37], [4.44, 3.0, 26.69], [3.16, 8.61, 26.81], [6.06, 9.95, 27.29], [2.42, 10.04, 27.37], [3.97, 4.18, 27.83], [4.25, 5.89, 27.96], [2.19, 4.11, 27.74], [3.1, 0.21, 28.01], [5.38, 1.17, 28.31], [1.74, 6.82, 28.23], [0.36, 2.16, 28.51], [1.4, 9.42, 28.72], [6.44, 7.8, 28.94], [6.79, 9.47, 28.87], [1.09, 3.61, 29.08], [4.62, 3.55, 29.41], [0.44, 5.12, 29.49], [6.52, 10.83, 29.86], [5.59, 5.89, 30.14], [1.66, 0.48, 30.12], [2.1, 2.9, 30.33], [4.11, 1.37, 31.09], [3.74, 3.19, 31.03], [6.31, 4.1, 32.16], [4.21, 8.44, 46.35], [6.02, 6.55, 45.8], [4.21, 8.44, 43.63], [6.02, 6.55, 43.01], [4.22, 6.55, 41.44], [6.01, 8.44, 40.76], [4.22, 6.55, 38.68], [6.01, 8.44, 38.0], [4.2, 8.44, 36.44], [6.02, 6.55, 35.84], [4.17, 8.48, 33.68], [5.94, 6.69, 33.19], [4.23, 4.67, 46.35], [6.05, 2.78, 45.8], [4.23, 4.67, 43.63], [6.05, 2.78, 43.01], [4.24, 2.78, 41.44], [6.03, 4.67, 40.76], [4.24, 2.78, 38.68], [6.03, 4.67, 38.0], [4.23, 4.67, 36.38], [6.04, 2.79, 35.8], [4.24, 4.59, 33.48], [6.22, 2.64, 33.04], [4.25, 0.89, 46.35], [6.0, 10.32, 45.8], [4.26, 0.9, 43.63], [6.0, 10.32, 43.01], [4.19, 10.32, 41.44], [6.06, 0.9, 40.76], [4.19, 10.32, 38.68], [6.06, 0.9, 38.0], [4.26, 0.9, 36.39], [5.99, 10.32, 35.81], [4.21, 0.87, 33.05], [6.02, 10.26, 33.05], [0.6, 8.44, 46.35], [2.41, 6.55, 45.8], [0.6, 8.44, 43.63], [2.42, 6.55, 43.01], [0.61, 6.55, 41.44], [2.4, 8.44, 40.76], [0.61, 6.55, 38.68], [2.4, 8.44, 38.0], [0.6, 8.44, 36.44], [2.42, 6.56, 35.78], [0.6, 8.4, 33.68], [2.44, 6.55, 32.96], [0.62, 4.67, 46.35], [2.44, 2.78, 45.8], [0.62, 4.67, 43.63], [2.44, 2.78, 43.01], [0.63, 2.78, 41.44], [2.43, 4.67, 40.76], [0.63, 2.78, 38.68], [2.43, 4.67, 38.0], [0.62, 4.66, 36.43], [2.45, 2.77, 35.85], [0.55, 4.77, 33.62], [2.22, 2.76, 33.21], [0.65, 0.89, 46.35], [2.39, 10.32, 45.8], [0.65, 0.9, 43.63], [2.39, 10.32, 43.01], [0.59, 10.32, 41.44], [2.45, 0.9, 40.76], [0.59, 10.32, 38.68], [2.45, 0.9, 38.0], [0.64, 0.9, 36.47], [2.39, 10.32, 35.81], [0.65, 0.78, 33.79], [2.33, 10.27, 33.04]], "relaxed_positions_A": [[2.87, 4.91, 7.41], [3.37, 6.24, 8.31], [3.13, 7.94, 8.38], [5.18, 6.27, 8.56], [5.41, 8.78, 9.05], [1.77, 3.47, 9.0], [0.49, 9.88, 9.19], [6.9, 4.21, 9.61], [2.59, 5.78, 9.94], [6.14, 5.71, 9.93], [0.29, 11.19, 10.25], [0.8, 1.54, 10.14], [5.7, 11.29, 10.46], [6.79, 7.2, 10.51], [1.84, 8.19, 10.65], [5.54, 2.57, 10.96], [4.1, 9.14, 11.2], [5.1, 5.19, 11.32], [3.04, 3.41, 11.28], [3.32, 5.12, 11.42], [4.73, 10.61, 11.82], [1.05, 10.7, 11.81], [4.08, 0.72, 12.44], [2.97, 6.29, 12.62], [1.92, 1.75, 12.77], [5.46, 7.37, 12.85], [6.62, 2.7, 13.05], [5.78, 10.08, 13.17], [0.72, 8.38, 13.36], [0.36, 10.05, 13.35], [6.92, 3.97, 14.16], [6.56, 5.65, 14.18], [1.5, 3.94, 14.34], [0.67, 11.3, 14.49], [1.83, 6.62, 14.7], [5.44, 0.94, 14.75], [4.33, 7.64, 15.0], [3.26, 1.98, 15.14], [6.17, 3.38, 15.69], [2.55, 3.43, 15.72], [3.96, 8.88, 16.12], [4.28, 10.56, 16.15], [2.16, 8.8, 16.28], [3.19, 4.91, 16.31], [5.44, 5.83, 16.67], [1.87, 0.18, 16.67], [0.47, 6.75, 17.04], [1.5, 2.86, 17.07], [6.6, 1.1, 17.2], [6.92, 2.78, 17.22], [1.11, 8.23, 17.63], [4.7, 8.28, 17.65], [0.4, 9.68, 18.21], [6.55, 4.03, 18.35], [5.44, 10.72, 18.6], [1.83, 5.04, 18.65], [2.99, 0.36, 18.86], [2.16, 7.72, 19.01], [4.32, 6.02, 19.17], [3.96, 7.69, 19.19], [3.3, 1.64, 19.97], [2.94, 3.31, 19.98], [5.1, 1.61, 20.15], [4.27, 8.97, 20.3], [5.43, 4.29, 20.5], [1.75, 9.92, 20.56], [0.71, 5.31, 20.81], [6.78, 10.96, 20.95], [2.56, 1.05, 21.5], [6.14, 1.1, 21.52], [0.34, 6.55, 21.93], [0.66, 8.23, 21.95], [5.76, 6.47, 22.09], [6.79, 2.58, 22.11], [1.82, 3.5, 22.48], [5.39, 9.15, 22.48], [4.07, 4.42, 22.85], [5.09, 0.53, 22.87], [2.91, 10.08, 23.01], [3.3, 0.45, 23.03], [4.71, 5.9, 23.44], [1.08, 5.95, 23.46], [4.0, 7.35, 24.01], [2.93, 1.69, 24.15], [1.82, 8.39, 24.4], [5.43, 2.71, 24.46], [6.51, 9.34, 24.66], [5.76, 5.39, 24.81], [0.7, 3.68, 24.98], [0.34, 5.36, 24.99], [6.82, 10.6, 25.79], [6.54, 0.96, 25.76], [1.4, 10.56, 25.98], [0.65, 6.64, 26.1], [1.79, 1.94, 26.27], [5.34, 7.58, 26.4], [4.43, 3.0, 26.65], [3.17, 8.61, 26.76], [6.08, 9.97, 27.3], [2.44, 10.04, 27.35], [3.98, 4.18, 27.8], [4.25, 5.9, 27.91], [2.2, 4.12, 27.71], [3.12, 0.22, 27.98], [5.38, 1.19, 28.39], [1.76, 6.81, 28.19], [0.39, 2.14, 28.47], [1.42, 9.41, 28.7], [6.43, 7.81, 28.95], [6.82, 9.48, 28.88], [1.08, 3.61, 29.04], [4.63, 3.55, 29.35], [0.39, 5.13, 29.37], [6.57, 10.83, 29.88], [5.6, 5.89, 30.14], [1.71, 0.51, 30.12], [2.07, 2.95, 30.33], [4.1, 1.42, 31.01], [3.73, 3.25, 31.0], [6.31, 4.1, 32.18], [4.19, 8.43, 46.43], [6.0, 6.55, 45.89], [4.19, 8.43, 43.71], [6.01, 6.55, 43.09], [4.2, 6.55, 41.52], [5.99, 8.43, 40.84], [4.2, 6.55, 38.77], [5.99, 8.43, 38.09], [4.19, 8.44, 36.46], [6.01, 6.54, 35.89], [4.16, 8.5, 33.69], [5.93, 6.68, 33.26], [4.21, 4.66, 46.43], [6.03, 2.78, 45.89], [4.21, 4.66, 43.71], [6.03, 2.78, 43.09], [4.22, 2.78, 41.52], [6.02, 4.66, 40.84], [4.22, 2.78, 38.77], [6.02, 4.66, 38.09], [4.21, 4.66, 36.41], [6.03, 2.78, 35.85], [4.21, 4.57, 33.44], [6.23, 2.67, 33.05], [4.24, 0.89, 46.43], [5.98, 10.32, 45.89], [4.24, 0.89, 43.71], [5.98, 10.32, 43.09], [4.18, 10.32, 41.52], [6.04, 0.89, 40.84], [4.18, 10.32, 38.77], [6.04, 0.89, 38.09], [4.24, 0.89, 36.43], [5.97, 10.33, 35.86], [4.21, 0.93, 32.99], [6.0, 10.3, 33.08], [0.58, 8.43, 46.43], [2.4, 6.55, 45.89], [0.58, 8.43, 43.71], [2.4, 6.55, 43.09], [0.59, 6.55, 41.52], [2.38, 8.43, 40.84], [0.59, 6.55, 38.77], [2.38, 8.43, 38.09], [0.58, 8.44, 36.47], [2.4, 6.56, 35.86], [0.58, 8.43, 33.7], [2.41, 6.53, 33.09], [0.6, 4.66, 46.43], [2.42, 2.78, 45.89], [0.6, 4.66, 43.71], [2.42, 2.78, 43.09], [0.61, 2.78, 41.52], [2.41, 4.66, 40.84], [0.61, 2.78, 38.77], [2.41, 4.66, 38.09], [0.61, 4.66, 36.48], [2.43, 2.77, 35.94], [0.56, 4.76, 33.7], [2.24, 2.76, 33.29], [0.63, 0.89, 46.43], [2.37, 10.32, 45.89], [0.63, 0.89, 43.71], [2.37, 10.32, 43.09], [0.57, 10.32, 41.52], [2.43, 0.89, 40.84], [0.57, 10.32, 38.77], [2.43, 0.89, 38.09], [0.62, 0.89, 36.52], [2.37, 10.32, 35.86], [0.64, 0.79, 33.83], [2.33, 10.31, 33.07]], "largest_force_eV_per_A": 0.077}, "notes_on_the_results": {"warnings": ["SrGeO₃'s bare levels, and so the dipole, are those of its partly filled plane, and may be far from a real surface's. So may the line-up, where the crystals hardly bond.", "The joined cell has rearranged, moving an atom of O in SrGeO₃ by 2.1 Å, and another search could end elsewhere.", "The crystals have begun to react or mix, and the values include that. These atoms have lost at least half of their shortest bonds to their own crystal, and are bonded to the other: 1 O of SrGeO₃ (from Ge to Si)."]}, "run_times": ["structure search with the learned potential PET-MAD and D3 (192 atoms): 410 s on 16 vCPUs (AMD EPYC).", "r²SCAN+rVV10 potentials and edges of a bulk crystal in our DFT code (30 atoms): 19 s on 16 vCPUs (AMD EPYC).", "HSE06 band edges of a bulk crystal in our DFT code (30 atoms): 25 s on 60 vCPUs (Intel Xeon).", "r²SCAN+rVV10 relaxation of a slab in our DFT code, 3 runs (72 to 192 atoms): 99 to 684 s each on 16 vCPUs (Intel Xeon).", "r²SCAN+rVV10 single point of a slab in our DFT code (192 atoms): 572 s on 60 vCPUs (Intel Xeon).", "r²SCAN+rVV10 single point of a slab in our DFT code, 2 runs (72 to 120 atoms): 147 to 407 s each on 16 vCPUs (Intel Xeon)."]}